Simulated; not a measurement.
{"formula": "Hf4AlGe7", "space_group": "I-4m2", "property": "orbital make-up of the electronic states", "method": {"name": "r²SCAN, with Löwdin's projections of the states", "program": "our DFT code", "known_error": "In our tests on 61 crystals, our DFT code and VASP agreed within 0.05 eV on a centre and 1 point on a share nine times in ten, but another choice of orbitals often changes a share by 10 to 60% of itself, and typically moves a centre by 0.1 eV, or by 0.3 for an early metal's d and 0.7 for a metal's p."}, "notes": ["Our DFT code projects the states on free atoms' orbitals, made orthogonal by Löwdin's method, and our own script averages over energy, so counts and shares are approximate.", "A shell's centre is the mean energy of the middle 80% of its filled states, over all its element's atoms, and its marks are the means around their 10% and 90% points. Its count includes its share of the bonds, so a formally empty shell has one too.", "Energies are from the Fermi level, and states are counted down to −17 eV. A shell may have gaps between its marks, so its centre is a mean and needn't be a level. Weight in a distant band can pull a mark far out, and the centre too.", "Densities of states are of both spins, and are converged to about 5%, except beside narrow peaks and in dips. Those at the Fermi level are averaged over about 0.1 eV, so beside a steep edge they take in its tail.", "The rest of the states lies in shells that aren't named, such as most elements' outer s, or in no orbital, as between the atoms. Most metals' empty p shells aren't projected on, so their neighbours' counts and shares take in part of that weight.", "These states are calculated without spin–orbit coupling, which would split Hf 5d."], "values": {"filled_shells": {"Hf 5d": {"electrons_per_atom": 3.3, "centre_eV": -2.94, "lower_mark_eV": -8.2, "upper_mark_eV": -0.7}, "Al 3p": {"electrons_per_atom": 2.0, "centre_eV": -4.25, "lower_mark_eV": -10.3, "upper_mark_eV": -1.0}, "Ge 4s": {"electrons_per_atom": 1.3, "centre_eV": -9.09, "lower_mark_eV": -11.9, "upper_mark_eV": -4.1}, "Ge 4p": {"electrons_per_atom": 2.7, "centre_eV": -3.81, "lower_mark_eV": -8.5, "upper_mark_eV": -1.5}}, "states_at_the_fermi_level_per_eV_per_atom": 0.2, "mean_states_per_eV_per_atom_in_ranges_from_the_fermi_level": {"−1.5 to 0 eV": 0.33, "−0.3 to 0 eV": 0.21, "0 to 0.3 eV": 0.2, "0 to 1.5 eV": 0.34}, "shares_at_the_fermi_level_percent": {"Hf 5d": 56, "Ge 4p": 31, "Ge 4s": 5, "Al 3p": 4, "the rest": 4}, "states_at_the_fermi_level_per_eV_per_atom_of_its_element": {"Hf 5d": 0.33, "Al 3p": 0.099, "Ge 4s": 0.016, "Ge 4p": 0.11}}, "structure": {"cell": {"a": 3.774, "c": 29.748}, "sites": [["Hf", "4e", 0, 0, 0.1777], ["Hf", "4f", 0, 0.5, 0.0742], ["Al", "2a", 0, 0, 0], ["Ge", "2b", 0, 0, 0.5], ["Ge", "2c", 0, 0.5, 0.25], ["Ge", "2d", 0, 0.5, 0.75], ["Ge", "4e", 0, 0, 0.3464], ["Ge", "4f", 0, 0.5, 0.5917]], "relaxed_in": "r²SCAN", "starting_structure": "a guess, made by putting other elements into another crystal's structure, and relaxing or resizing it with learned potentials"}, "ground_state": {"method": "r²SCAN", "program": "our DFT code", "energy_above_hull_meV_per_atom": 0, "magnetic_order": "none"}, "notes_on_the_results": {"notes": ["Within 1.5 eV of the Fermi level the density of states, per eV and atom and averaged over about 0.1 eV, is highest (0.51) at −1.35 eV. Within 1.5 eV of the Fermi level it is lowest (0.11) at +0.35 eV."]}, "run_times": {"this_property": ["Our DFT code, r²SCAN single point with density of states (12 atoms, 10×10×10 k-mesh, 18×18×18 k-mesh for the density of states): 2.3 min on 16 vCPUs (AMD EPYC)."]}}